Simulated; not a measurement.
{"reaction": "Zn(CH3)2 + Cl → Zn(CH2)(CH3) + HCl", "what": "Abstraction in the gas: Cl takes H from C.", "about": "One reaction of two uncharged molecules in the gas. The first is a precursor for atomic layer or chemical vapour deposition, a fragment of one or the product of its earlier exchanges, and the other a co-reactant, etchant, by-product or radical that it may meet. Such reactions run where doses overlap, and are only analogues of those on a surface. The reaction was listed by rule, so the same pair may react faster in another way, and its molecules may never have been made. Each is taken as a monomer, though some, such as BH3 and many of Al's, dimerise. Formulas show which atoms are joined, and no multiple bonds.", "method": {"program": "PySCF 2.15.1, in Gaussian basis sets with density fitting. Elements beyond Kr have scalar-relativistic core potentials, and lighter ones no relativity.", "search": "The learned potential OrbMol-v2 searched each molecule's shapes, conformers and spins. It sought the path from random guesses with the bonds half made, and by drawing the free molecules together, and followed each saddle down on both sides. Isomers of one complex are taken to interconvert freely.", "structures": "The lowest few forms of each molecule and the lowest path's saddles were relaxed in ωB97X-D3(BJ), in def2-TZVP with def2-SVP on C and H. So were that path's intermediates, and the reactants' complex and the deepest one where the potential binds them by over 34 kJ/mol, in one whole spin. That functional also gave the harmonic vibrations (by finite differences), the dipoles, the Mayer bond orders and the Hirshfeld charges, whose free atoms are spherical, spin-restricted Hartree–Fock ones.", "energies": "Single points on those structures in def2-TZVPD, with no counterpoise correction. ωB97M-V is the main method, and each molecule has the spin that is lowest in it. Open shells are unrestricted, and so is a singlet saddle, pair's complex or molecule with a partly filled d shell, where ωB97X-D3(BJ) finds that lower. Those states were tested for stability only in that functional, from which the others start. The d⁰ molecules of Cr, Ru and Os were tested too, unless a doubt says otherwise, but are taken as open shells only where all four functionals prefer that by 8 kJ/mol or more, since exact exchange favours it. Other singlet molecules are restricted and untested. r²SCAN has no exact exchange, and usually puts barriers too low. Spin–orbit coupling is left out, but for the levels of free O, OH and halogen atoms, which are from separate first-order PBE0 runs in our DFT code.", "CCSD(T)": "On restricted Hartree–Fock orbitals with a frozen core, in def2-TZVPP, plus MP2's change on going to def2-QZVPP. It isn't extrapolated to a complete basis. Transition metals' outer s and p shells, and the d shells of Ga to Br and In to I, are correlated in these valence bases with no counterpoise correction, which overbinds their saddles and complexes (by up to 26 kJ/mol, or 39%, in a few tests in MP2).", "thermal_terms": "Ideal gases at 1 bar, of rigid rotors with unscaled harmonic vibrations, each in one conformer. The entropy of modes under about 100 cm⁻¹ is damped by Grimme's formula. All the methods share these terms.", "rates": "Transition-state theory from the free reactants over each saddle, with Eckart's tunnelling. That is in series with their meeting, as hard spheres 5 Å across, and with the products' parting, by detailed balance with such a meeting (or for a single product, with its falling apart at kT/h). They're forward rates, in the limit of high pressure, with any complex in a steady state. An error of 10 kJ/mol changes one eightfold at 300 °C. The shared entropies' error can be tenfold too, and isn't in the spread."}, "known_errors": ["Against measurements on small molecules, ωB97M-V missed three of our five marks. Its reaction enthalpies are off by 7 kJ/mol on average (8%) in 27 cases with no transition metal, which passed, and by 20 (24%) in 14 with one, which missed. Its 16 rates of abstraction are off threefold on average, which passed. Its 12 other rates are off twentyfold, and their changes between like cases by 106%, which missed. The worst are its only two of transition metals: Ti(NMe2)4 with NH3 is ten million times too slow, for no known reason, and Fe(CO)4 with H2, which changes spin, 20,000 times too fast. Its 20 activation energies are off by 7 kJ/mol (42%), which missed. In that order CCSD(T), which lacks that Ti case, is off by 6%, 16%, elevenfold, eightfold and 21%. Four more cases have no calculated rate. Nearly all the rates are of silanes and germanes, and none is of Mo, W, Ru, Rh or Ir, nor of an exchange between centres, a silylation, an addition to an oxo or a transfer of O.", "In 47 random cases with a rate, most of them small, a separate search from other random starts gave one over ten times higher in 1 (2%), by 300,000 times, and over ten times lower in 2.", "DFT refines only the potential's lowest saddle for a stage, unless that fails. "], "molecules": {"Zn(CH3)2": {"spin": "singlet", "reacting_bonds": ["C–H 1.10 Å, order 0.96"], "charges_e": ["Zn +0.48", "C -0.32"], "dipole_D": 0.0, "symmetry_number": 6}, "Cl": {"spin": "doublet", "dipole_D": 0.0, "symmetry_number": 1}, "Zn(CH2)(CH3)": {"spin": "doublet", "charges_e": ["Zn +0.46"], "dipole_D": 0.07, "symmetry_number": 2}, "HCl": {"spin": "singlet", "reacting_bonds": ["Cl–H 1.28 Å, order 0.99"], "charges_e": ["Cl -0.13"], "dipole_D": 1.26, "symmetry_number": 1}}, "reaction_enthalpy_at_298_K_kJ_mol": {"ωB97M-V": -11.9, "PW6B95-D3(BJ)": -10.0, "PBE0-D3(BJ)": -15.3, "r²SCAN-D4": -27.0, "CCSD(T)": -8.3, "range": "18.7 kJ/mol, 129% of their mean size", "signs": "agree"}, "of_which_zero_point_kJ_mol": -16.6, "reaction_entropy_at_298_K_J_mol_K": 29.3, "ωB97M-V_reaction_free_energy_at_1_bar_kJ_mol": {"100 °C": -22.9, "200 °C": -26.1, "300 °C": -29.3, "400 °C": -32.5}, "paths": [{"whole_spin": "doublet", "tries": 312, "path": "The lowest found. A lower one may exist.", "stages": [{"saddle_between": "the reactants' complex and the products' complex, by descents in DFT", "imaginary_mode_cm-1": "885i", "enthalpy_over_the_free_reactants_at_298_K_kJ_mol": {"ωB97M-V": -20.8, "PW6B95-D3(BJ)": -31.0, "PBE0-D3(BJ)": -41.8, "r²SCAN-D4": -55.3, "CCSD(T)": -15.9, "range": "39.4 kJ/mol, 120% of their mean size", "signs": "agree"}, "of_which_zero_point_kJ_mol": -17.3, "entropy_at_298_K_J_mol_K": -96.5, "parting": ["C–H 1.37 Å, order 0.43"], "forming": ["Cl–H 1.49 Å, order 0.58"], "other_bonds_between_the_two": ["C–Cl 2.86 Å, order 0.12"], "charge_on_the_first_reactants_atoms_e": 0.23, "spin_on_them": 0.65, "structure_Å": "Zn 0.00 0.00 0.00; C 1.88 -0.15 -0.44; H 2.22 -1.19 -0.34; H 2.50 0.47 0.23; H 2.06 0.17 -1.47; C -1.89 0.15 0.44; H -2.23 0.35 -0.88; H -2.50 -0.73 0.70; H -2.30 1.06 0.91; Cl -2.63 0.56 -2.30"}], "lowest_complexes_found": [{"what": "the reactants' complex", "enthalpy_over_the_free_reactants_at_298_K_kJ_mol": {"ωB97M-V": -163.3, "PW6B95-D3(BJ)": -168.6, "PBE0-D3(BJ)": -171.6, "r²SCAN-D4": -189.6, "range": "26.3 kJ/mol, 15% of their mean size", "signs": "agree"}, "entropy_at_298_K_J_mol_K": -81.6, "parting": ["C–H 1.09 Å, order 0.97"], "forming": ["Cl–H 3.35 Å, order 0.00"], "other_bonds_between_the_two": ["Zn–Cl 2.13 Å, order 0.98"], "charge_on_the_first_reactants_atoms_e": 0.35, "spin_on_them": 0.97}]}], "rates": {"°C": [100, 200, 300, 400], "log10_rate_constant_cm3_per_molecule_and_s": {"ωB97M-V": [-9.4, -9.5, -9.6, -9.7], "PW6B95-D3(BJ)": [-9.4, -9.3, -9.3, -9.3], "PBE0-D3(BJ)": [-9.4, -9.3, -9.3, -9.3], "r²SCAN-D4": [-9.4, -9.3, -9.3, -9.2], "CCSD(T)": [-9.6, -9.8, -9.9, -9.9], "range": [0.2, 0.5, 0.6, 0.7]}, "ωB97M-V_log10_chance_per_collision": [-0.1, -0.2, -0.3, -0.4], "ωB97M-V_limited_at_300_°C_by": "a saddle", "ωB97M-V_tunnelling_factor_at_the_highest_saddle": [1.0, 1.0, 1.0, 1.0]}, "doubts": ["Some of these results are doubtful; see the notes after them."], "notes_on_the_results": {"doubts": ["Its highest saddle lies below the free reactants in electronic energy, where transition-state theory overstates the rate. No barrier was sought on the way into the complex before it.", "At 100 °C and 1 bar a complex's free energy in ωB97M-V is 109 kJ/mol under both the free reactants' and the products'. So once collisions have cooled it the pair can be held there, and the products may come far more slowly than this rate, which counts only free reactants."]}, "run_times": ["search over shapes, conformers and spins, with the learned potential OrbMol-v2, 3 runs (2 to 9 atoms): 10 to 22 s each on 4 vCPUs (AMD EPYC).", "ωB97X-D3(BJ) relaxations and vibrations, and single points in four functionals, in PySCF, 4 runs (1 to 9 atoms): 4 to 205 s each on 4 vCPUs (AMD EPYC).", "search for a reaction's path, with the learned potential OrbMol-v2, 2 runs (10 atoms): 185 to 290 s each on 16 vCPUs (AMD EPYC).", "ωB97X-D3(BJ) saddle search and vibrations, and single points in four functionals, in PySCF (10 atoms): 1,285 s on 4 vCPUs (AMD EPYC).", "ωB97X-D3(BJ) relaxation of a complex, its vibrations, and single points in four functionals, in PySCF (10 atoms): 552 s on 4 vCPUs (AMD EPYC).", "CCSD(T) in a triple-zeta basis, and MP2 in that and a quadruple-zeta one, in PySCF (10 atoms): 2,956 s on 16 vCPUs (AMD EPYC).", "CCSD(T) in a triple-zeta basis, and MP2 in that and a quadruple-zeta one, in PySCF, 2 runs (8 to 9 atoms): 268 to 560 s each on 8 vCPUs (AMD EPYC, Intel Xeon).", "CCSD(T) in a triple-zeta basis, and MP2 in that and a quadruple-zeta one, in PySCF, 2 runs (1 to 2 atoms): 4 s each on 4 vCPUs (AMD EPYC)."]}